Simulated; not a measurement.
{"series": "Ordered monolayers: R = octyl; R–C≡CH → RCC* + ½ H₂", "what_changes": "the face", "about": "These values are gathered from the members' own records, and the series may have further members that aren't given here. A pair of members is compared in the methods that have both. The methods disagree on it if two put it in opposite orders, each by more than any stated margin, and it's otherwise too close to tell if one is within that margin. Signs are counted likewise. A percentage is null where the mean size is within the margin. Agreement between methods doesn't show that they're right.", "quantities": [{"quantity": "the energy of the equation, per molecule, in eV", "methods_and_checks": ["Plane-wave PAW DFT in VASP 6.6.1, at 0 K with no vibrations. rev-vdW-DF2 relaxed the structures, and r²SCAN+rVV10, optB88-vdW and BEEF-vdW are single points on those. Each member's value is that of its density nearest to close packing, of up to three, leaving out any so crowded that a sparser layer is over 0.1 eV lower per molecule and lower even per area, and if possible any with an unbound molecule. Its note gives that density, which also moves its values. These calculations missed our marks against measured monolayers, as their changes of work function are off by 69 to 87%, mostly too negative, and their energies are unchecked. A second, harder search of 55 random layers found a packing over 0.1 eV lower for 3 of them, by up to 0.3 eV (16%). It moved their changes of work function, which depend strongly on the packing, by about 0.14 eV (12%) on average, and by up to 1.6 eV."], "members": [{"member": "bare Ag(111)", "note": "At 4.63 molecules per nm².", "rev-vdW-DF2": -0.67, "r²SCAN+rVV10": -0.85, "optB88-vdW": -0.94, "BEEF-vdW": -0.16}, {"member": "bare Al(111)", "note": "At 4.84 molecules per nm². This slab is thin: in single points with six more planes, three layers bound 0.05 to 0.14 eV (3 to 4%) more weakly, and their changes of work function were up to 0.1 eV (8%) more negative.", "rev-vdW-DF2": -1.09, "r²SCAN+rVV10": -1.06, "optB88-vdW": -1.41, "BEEF-vdW": -0.76}, {"member": "bare Au(111)", "note": "At 4.58 molecules per nm².", "rev-vdW-DF2": -0.42, "r²SCAN+rVV10": -0.5, "optB88-vdW": -0.62, "BEEF-vdW": 0.2}, {"member": "bare Co(0001)", "note": "At 4.76 molecules per nm².", "rev-vdW-DF2": -2.66, "r²SCAN+rVV10": -2.56, "optB88-vdW": -2.74, "BEEF-vdW": -1.72}, {"member": "bare Cu(100)", "note": "At 4.51 molecules per nm².", "rev-vdW-DF2": -1.62, "r²SCAN+rVV10": -1.96, "optB88-vdW": -1.79, "BEEF-vdW": -0.98}, {"member": "bare Cu(111)", "note": "At 4.55 molecules per nm².", "rev-vdW-DF2": -1.27, "r²SCAN+rVV10": -1.52, "optB88-vdW": -1.51, "BEEF-vdW": -0.73}, {"member": "bare Ir(111)", "note": "At 4.49 molecules per nm². ", "rev-vdW-DF2": -2.25, "r²SCAN+rVV10": -2.5, "optB88-vdW": -2.33, "BEEF-vdW": -1.66}, {"member": "bare Mo(110)", "note": "At 4.77 molecules per nm².", "rev-vdW-DF2": -3.96, "r²SCAN+rVV10": -4.24, "optB88-vdW": -4.05, "BEEF-vdW": -3.35}, {"member": "bare Ni(111)", "note": "At 4.81 molecules per nm².", "rev-vdW-DF2": -2.47, "r²SCAN+rVV10": -2.6, "optB88-vdW": -2.54, "BEEF-vdW": -1.74}, {"member": "bare NiAl(110)", "note": "At 4.33 molecules per nm².", "rev-vdW-DF2": -1.88, "r²SCAN+rVV10": -2.11, "optB88-vdW": -2.01, "BEEF-vdW": -1.37}, {"member": "bare Pt(111)", "note": "At 5.00 molecules per nm².", "rev-vdW-DF2": -1.83, "r²SCAN+rVV10": -2.12, "optB88-vdW": -1.95}, {"member": "bare Rh(111)", "note": "At 4.60 molecules per nm².", "rev-vdW-DF2": -2.62, "r²SCAN+rVV10": -2.84, "optB88-vdW": -2.73, "BEEF-vdW": -1.93}, {"member": "bare RuAl(110)", "note": "At 5.32 molecules per nm².", "rev-vdW-DF2": -2.7, "r²SCAN+rVV10": -2.87, "optB88-vdW": -2.81, "BEEF-vdW": -2.19}, {"member": "bare Ta(110)", "note": "At 4.35 molecules per nm².", "rev-vdW-DF2": -4.56, "r²SCAN+rVV10": -4.98, "optB88-vdW": -4.66, "BEEF-vdW": -4.11}, {"member": "bare TiN(100)", "note": "At 4.48 molecules per nm².", "rev-vdW-DF2": -0.91, "r²SCAN+rVV10": -1.1, "optB88-vdW": -1.29, "BEEF-vdW": -0.8}]}, {"quantity": "the change of work function, in eV", "methods_and_checks": ["Plane-wave PAW DFT in VASP 6.6.1, at 0 K with no vibrations. rev-vdW-DF2 relaxed the structures, and r²SCAN+rVV10, optB88-vdW and BEEF-vdW are single points on those. Each member's value is that of its density nearest to close packing, of up to three, leaving out any so crowded that a sparser layer is over 0.1 eV lower per molecule and lower even per area, and if possible any with an unbound molecule. Its note gives that density, which also moves its values. These calculations missed our marks against measured monolayers, as their changes of work function are off by 69 to 87%, mostly too negative, and their energies are unchecked. A second, harder search of 55 random layers found a packing over 0.1 eV lower for 3 of them, by up to 0.3 eV (16%). It moved their changes of work function, which depend strongly on the packing, by about 0.14 eV (12%) on average, and by up to 1.6 eV."], "members": [{"member": "bare Ag(111)", "note": "At 4.63 molecules per nm².", "rev-vdW-DF2": -1.6, "r²SCAN+rVV10": -1.59, "optB88-vdW": -1.56, "BEEF-vdW": -1.41}, {"member": "bare Al(111)", "note": "At 4.84 molecules per nm². This slab is thin: in single points with six more planes, three layers bound 0.05 to 0.14 eV (3 to 4%) more weakly, and their changes of work function were up to 0.1 eV (8%) more negative.", "rev-vdW-DF2": -1.44, "r²SCAN+rVV10": -1.58, "optB88-vdW": -1.39, "BEEF-vdW": -1.38}, {"member": "bare Au(111)", "note": "At 4.58 molecules per nm².", "rev-vdW-DF2": -2.19, "r²SCAN+rVV10": -2.16, "optB88-vdW": -2.14, "BEEF-vdW": -2.01}, {"member": "bare Co(0001)", "note": "At 4.76 molecules per nm².", "rev-vdW-DF2": -1.36, "r²SCAN+rVV10": -1.43, "optB88-vdW": -1.31, "BEEF-vdW": -1.17}, {"member": "bare Cu(100)", "note": "At 4.51 molecules per nm².", "rev-vdW-DF2": -1.75, "r²SCAN+rVV10": -1.8, "optB88-vdW": -1.7, "BEEF-vdW": -1.63}, {"member": "bare Cu(111)", "note": "At 4.55 molecules per nm².", "rev-vdW-DF2": -1.98, "r²SCAN+rVV10": -2.06, "optB88-vdW": -1.98, "BEEF-vdW": -1.84}, {"member": "bare Ir(111)", "note": "At 4.49 molecules per nm². ", "rev-vdW-DF2": -1.91, "r²SCAN+rVV10": -1.9, "optB88-vdW": -1.86, "BEEF-vdW": -1.76}, {"member": "bare Mo(110)", "note": "At 4.77 molecules per nm².", "rev-vdW-DF2": -0.91, "r²SCAN+rVV10": -0.94, "optB88-vdW": -0.87, "BEEF-vdW": -0.75}, {"member": "bare Ni(111)", "note": "At 4.81 molecules per nm².", "rev-vdW-DF2": -1.51, "r²SCAN+rVV10": -1.27, "optB88-vdW": -1.45, "BEEF-vdW": -1.31}, {"member": "bare NiAl(110)", "note": "At 4.33 molecules per nm².", "rev-vdW-DF2": -1.39, "r²SCAN+rVV10": -1.5, "optB88-vdW": -1.36, "BEEF-vdW": -1.31}, {"member": "bare Pt(111)", "note": "At 5.00 molecules per nm².", "rev-vdW-DF2": -2.29, "r²SCAN+rVV10": -2.3, "optB88-vdW": -2.24}, {"member": "bare Rh(111)", "note": "At 4.60 molecules per nm².", "rev-vdW-DF2": -1.46, "r²SCAN+rVV10": -1.4, "optB88-vdW": -1.42, "BEEF-vdW": -1.28}, {"member": "bare RuAl(110)", "note": "At 5.32 molecules per nm².", "rev-vdW-DF2": -1.31, "r²SCAN+rVV10": -1.36, "optB88-vdW": -1.26, "BEEF-vdW": -1.19}, {"member": "bare Ta(110)", "note": "At 4.35 molecules per nm².", "rev-vdW-DF2": -1.0, "r²SCAN+rVV10": -1.12, "optB88-vdW": -0.94, "BEEF-vdW": -0.91}, {"member": "bare TiN(100)", "note": "At 4.48 molecules per nm².", "rev-vdW-DF2": 0.67, "r²SCAN+rVV10": 0.85, "optB88-vdW": 0.73, "BEEF-vdW": 0.83}]}]}